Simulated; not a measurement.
{"property": "local vibrational modes of a defect", "host": "wurtzite ZnO", "formula": "ZnO", "defect": "N on a site of O paired with Na on a site of Zn", "symbol": "N_O–Na_Zn", "charge": "+2", "space_group_of_the_host": "P6_3mc", "series": ["Local modes of N on a site of O paired with another defect, in wurtzite ZnO", "Local modes of N_O–Na_Zn in wurtzite ZnO, by charge", "Local modes of N_O–Na_Zn(+2) across hosts"], "method": "Every value is calculated by DFT, and not measured, in the plane-wave PAW program VASP 6.6.1, and is in the meta-GGA r²SCAN unless it's under another method's name. The cell has 72 sites, on the lattice of r²SCAN in our DFT code, with one mean-value k-point, a cutoff of 500 eV and the PAW files N_GW_new, Na_pv, O_GW_new and Zn_GW. Its charge has a uniform background, and its forces no correction for that. Each run began with a rough one in PBEsol, from neutral atoms, whose mismatch in charge can set off a BRMIX warning there. The form and spin that it starts from were the lowest at this charge in HSE06, in a search of many sites, shapes and spins in our DFT code, on an earlier build, in which this charge is stable for some Fermi levels. That leaves out states whose carrier spreads into the host's bands. Such a search misses a lower form in about 4% of cases. r²SCAN relaxed that start, and moved the light atom (N#1) by ±0.02 Å along three axes. The other force constants began as the perfect supercell's in r²SCAN, with guessed springs for new bonds. Those that a local mode needs were then calculated, by further moves along it, until at least 95% of it lay along calculated moves. That analysis is by our own code. To compare methods, the screened hybrid HSE06 and the GGAs PBEsol and RPBE were each set to relax the defect in that cell, and to move it there along the highest of those modes, up to three (only the highest of a degenerate set), allowing for a small change in their shape. All keep that one lattice. Each method's own would change its values. There is no dispersion term, spin–orbit coupling, temperature or zero-point expansion of the lattice.", "lab_check": "For modes of heavier atoms, r²SCAN passed a check against 45 measured lines in semiconductors, with none in an oxide. It found no mode for one. Its harmonic values of the rest were 2.0% off on average and 9% at worst, and its changes between defects in one host were 8% off, with the right sign in 269 of the 270 that were over 3%. HSE06 was about 2% off, and PBEsol and RPBE 3 to 4% too low. Over both H and heavier atoms, 45 isotope shifts were 4.6% off. Most of the measured lines were read in abstracts, reviews and tables, and no mode in a gap of the host's bands was among them.", "known_error": "In 95 defects in oxides, nitrides and other crystals with wide gaps, a cell of about twice this size changed local modes by 0.5% on average and 2.6% at most, but for one that relaxed otherwise. A 2×2×2 k-mesh changed those of about 120 defects by 0.2% on average and 3% at most. Harder PAW files at 950 eV changed 115 defects' modes by 0.5% on average and 7% at most. Moving every atom changed three defects' by at most 0.2%. A mode near a band's edge can count as local in one cell and not in another, and one can be missed if it's weakly localised, above all in a gap, or if it lies mostly on a displaced neighbour. Under 1,000 cm⁻¹ HSE06's values, which come from its forces, are now and then rough. ", "definitions": "A local mode here lies outside the perfect crystal's phonon bands (over 1% above their top, or in a gap and 2.5% clear of them), and has at least 30% of its kinetic energy on the light atoms and their neighbours. The defect's other atoms may have modes of their own, which are given apart, and only where they were calculated and lie over 2% above the bands. The point group is that of the atoms within about 3 Å of the defect, to 0.05 Å. Modes that it makes degenerate are given as one, at their mean, since the cell's shape and its k-points can split them, and can lower the point group too. Wavenumbers are harmonic unless they're called anharmonic, and are for each element's commonest isotope. Whether a mode shows in infrared absorption or Raman scattering isn't calculated. A light atom's force constants and own wavenumbers are with every other atom held, along its three principal axes, and aren't lines of a spectrum. Its quartiles are those of the wavenumbers among which its kinetic energy along that axis is shared once all atoms move. Inside the host's bands these are rough, since they rest mostly on the perfect crystal's force constants, and are no sharp lines. A small v is a vacancy.", "notes": ["In the search this charge was not stable in r²SCAN, so it may not occur in equilibrium.", "RPBE has no value for a mode that may mix strongly with others in that method, or that it found unstable."], "structure_in_r²SCAN": {"shape": "One N lies 0.41 Å from a 4-fold site of O, with 1 O at 1.26 Å, 2 Zn at 2.04 to 2.06 Å and 1 Na at 2.82 Å. One Na lies 0.81 Å from a 4-fold site of Zn, with 3 O at 2.15 to 2.21 Å and 1 N at 2.82 Å. A 4-fold site of O is empty, 3.34 Å from the N and 1.63 Å from the Na. Those two atoms are 2.82 Å apart. Of the host's other atoms, these have drawn apart: Zn–O from 1.98 to 2.79 Å and Zn–O from 1.97 to 2.94 Å.", "point_group": "C1", "atoms_Å": {"N#1": "0.000 0.000 0.000", "O#2": "-1.021 -0.454 0.574", "Zn#3": "1.478 1.055 0.928", "Zn#4": "-0.236 0.089 -2.046", "Na#5": "-0.522 -2.541 1.105", "O#6": "-0.235 -1.803 -2.440", "O#7": "-0.328 -1.850 3.181"}, "largest_force_left_eV/Å": 0.009}, "electrons_in_r²SCAN": {"net_spin_μB": 2, "moments_in_the_atoms'_spheres_μB": {"N#1": 0.86, "O#2": 0.52, "Zn#3": 0.06, "Zn#4": 0.06}, "least_gap_within_one_spin_at_the_k_point_eV": 1.77, "energies_of_other_net_spins_above_it_unrelaxed_eV": {"0 μB, with every electron paired (opposed spins weren't tried, and may lie lower)": 0.91, "4 μB": 2.19}}, "top_of_the_host's_phonon_bands_in_r²SCAN": "584 cm⁻¹, from the force constants of a perfect cell of 140 sites. Those lack the long-range field of the longest longitudinal optical waves, which may lie higher, or in a gap. Without that field a gap among the optical bands can also close, and a mode in it then isn't listed.", "local_modes": [{"r²SCAN_wavenumber_cm⁻¹": 1440, "degeneracy": 1, "lies": "147% above the host's phonon bands", "motion": "It mainly stretches O#2–N#1.", "shares_of_its_kinetic_energy": {"N#1": 0.54, "O#2": 0.46}, "moves_for_a_longest_of_1": {"N#1": "0.81 0.37 -0.45", "O#2": "-0.70 -0.31 0.40"}, "changes_of_bonds_with_those_moves": {"N#1–O#2": 1.86, "N#1–Zn#3": -0.58, "N#1–Zn#4": -0.37, "N#1–Na#5": 0.66}, "direction_of_N#1's_move": "63° from the c axis", "isotopes_in_r²SCAN": [{"change": "¹⁵N in place of ¹⁴N at N#1", "wavenumber_cm⁻¹": 1414, "shift_cm⁻¹": -26.1}, {"change": "¹⁸O in place of ¹⁶O at O#2", "wavenumber_cm⁻¹": 1403, "shift_cm⁻¹": -37.2}], "by_method_cm⁻¹": {"r²SCAN": 1440, "HSE06": 1564, "PBEsol": 1419, "RPBE": 1401}, "methods'_range_as_%_of_their_mean": 11.3}, {"r²SCAN_wavenumber_cm⁻¹": 365, "degeneracy": 1, "lies": "in the gap between the host's phonon bands, from 269 to 379 cm⁻¹", "motion": "It's mostly a motion of other atoms, with under a tenth of its kinetic energy on N#1.", "shares_of_its_kinetic_energy": {"O#2": 0.26, "O#6": 0.2, "O#7": 0.15, "Na#5": 0.13, "N#1": 0.04}, "moves_for_a_longest_of_1": {"N#1": "0.15 0.11 0.35", "O#2": "-0.42 0.91 -0.03", "Zn#3": "-0.03 -0.02 -0.04", "Zn#4": "0.00 -0.04 -0.06", "Na#5": "0.06 -0.33 0.48", "O#6": "-0.12 0.02 0.86", "O#7": "-0.02 0.13 -0.73"}, "changes_of_bonds_with_those_moves": {"N#1–Zn#3": -0.38, "N#1–Zn#4": 0.41, "N#1–Na#5": 0.46}, "isotopes_in_r²SCAN": [{"change": "¹⁵N in place of ¹⁴N at N#1", "wavenumber_cm⁻¹": 364, "shift_cm⁻¹": -0.5}], "by_method_cm⁻¹": {"r²SCAN": 365, "HSE06": 360, "PBEsol": 354}, "methods'_range_as_%_of_their_mean": 3.1}], "light_atoms_in_r²SCAN": [{"atom": "N#1", "neighbours_Å": {"O#2": 1.256, "Zn#3": 2.039, "Zn#4": 2.061, "Na#5": 2.819}, "principal_axes": [{"axis": "-0.82 -0.37 0.45", "force_constant_eV/Å²": 59.1, "own_wavenumber_cm⁻¹": 1071, "quartiles_cm⁻¹": [260, 1440, 1440]}, {"axis": "0.37 0.27 0.89", "force_constant_eV/Å²": 8.99, "own_wavenumber_cm⁻¹": 418, "quartiles_cm⁻¹": [410, 420, 440]}, {"axis": "-0.45 0.89 -0.08", "force_constant_eV/Å²": 1.61, "own_wavenumber_cm⁻¹": 177, "quartiles_cm⁻¹": [150, 180, 190]}]}], "bonds_by_method_Å": {"N#1–O#2": {"r²SCAN": 1.256, "HSE06": 1.239, "PBEsol": 1.259, "RPBE": 1.265}}, "host_crystal": {"primitive_cell_Å": ["3.2354 0.0000 0.0000", "-1.6177 2.8020 0.0000", "0.0000 0.0000 5.2115"], "supercell_matrices": {"72 sites": [[-1, -3, -1], [1, 3, -1], [3, 0, -1]]}}, "run_times": ["r²SCAN relaxation, force constants and local modes, in VASP, in the small cell (72 atoms): 21,826 s on 16 vCPUs (AMD EPYC).", "HSE06 relaxation and displacements, in VASP, in the small cell (72 atoms): 6,236 s on 32 vCPUs (AMD EPYC).", "PBEsol relaxation and displacements, in VASP, in the small cell (72 atoms): 1,413 s on 16 vCPUs (AMD EPYC).", "RPBE relaxation and displacements, in VASP, in the small cell (72 atoms): 1,272 s on 16 vCPUs (AMD EPYC).", "r²SCAN single point at another spin, in VASP, in the small cell, 2 runs (72 atoms): 168 to 194 s each on 16 vCPUs (AMD EPYC)."]}